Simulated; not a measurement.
{"property": "nucleation of a metal on a surface: a small cluster, flat against heaped", "metal": "Pd", "atoms": 5, "substrate": "β-Si₃N₄(10-10) with 4.5 NH₂ and 4.5 NH per nm²", "series": ["Pd clusters on β-Si₃N₄(10-10) with 4.5 NH₂ and 4.5 NH per nm², by the number of atoms", "Clusters of 5 atoms on β-Si₃N₄(10-10) with 4.5 NH₂ and 4.5 NH per nm², by the metal", "Clusters of 5 Pd atoms, by the substrate"], "slab": "The slab was cut from the bulk crystal, with six planes of Si. Its lowest layers are held at the bulk's places, and their cut bonds are capped with H. Its top was annealed with the learned potential PET-MAD-S 1.6, and r²SCAN+rVV10 then chose among several forms. Its cell has 120 atoms.", "method": "Plane-wave PAW DFT, with a dipole correction, a 2×2 k-mesh and 0.03 eV of Gaussian smearing, from which the energies are extrapolated to none. r²SCAN+rVV10 (cutoff 510 eV) chose the structures. PBEsol (510 eV) and rev-vdW-DF2 (510 eV) relaxed those again wherever they give a value, with no wider search. All are on r²SCAN+rVV10's lattice. In the DFT code each final energy had a search for lower electronic states with collinear spins, which doesn't try every magnetic order. There is no spin–orbit, zero-point or thermal term, and no vibrations were calculated. The free atom is in each method's lowest state, which needn't be the real atom's.", "search": "The learned potentials PET-MAD-S v1.6.0 and PET-OMat-S v1.0.0 (with D3) and a third one relaxed 570 random, grown and altered starts, some of them as deep as the lone adatom, and any that split or came within 4.3 Å of its periodic image was dropped. r²SCAN+rVV10 at 450 eV on a 1×1 k-mesh shifted off Γ began to relax 40 of their low structures, and went on with 7, of which 3 had the full settings. A potential also chose some of the relaxations' steps, but every structure here ends on DFT's own forces (at most 0.06 eV/Å, or 0.08 in the other relaxed methods).", "definitions": "A cluster is heaped if an atom sits on top of others, or stands over 1.2 Å above one and clearly further from the slab, so an upright one counts. Any other is called flat, and can be tilted, puckered or even three-dimensional. Either may be a saddle. One under which a bond of the slab has parted counts apart, as reacted. Reactions, alloying and defects weren't searched for. But for their difference, the energies are of the lower of flat and heaped, and a positive binding is a gain.", "known_errors": "This method missed our own marks against measurements. In r²SCAN+rVV10, dimers' binding on metals had a median error of 47% (0.09 eV; always guessing the measured median gives 34%), too strong in 6 of 14, with the right sign in 10 of 11 changes over 0.1 eV. Lone atoms' binding, nearly all on metals, had a median error of 26% (0.53 eV; always guessing the measured median gives 15%), too strong in 21 of 26, with the right sign in 48 of 62 changes over 0.1 eV. Whether the flat cluster of six is the lower gave the observed wetting in 50 of 59 pairs, and wrongly said 'wets' in 9 and 'does not wet' in 0, while guessing that metals alone are wetted gets 50. No nitride, silica or passivated face was among these. A search of twice the effort from another seed, on 25 random pairs of this sort, ended over 0.1 eV lower for 8 of 129 structures and as much higher for 1 (by at most 1.2 eV, or 11% of that one's binding against free atoms). It found 6 forms that the first hadn't, and missed 3. With a denser mesh (and a metal one layer thicker) or a wider sheet, the binding per atom of 12 clusters of four against free atoms moved by at most 0.09 eV (2%). Heaped less flat moved by at most 0.11 eV (10% of its mean size), but for one case whose new search missed the lowest heap, by 2.0 eV.", "doubts": ["Bulk Pd is magnetic in r²SCAN+rVV10, which the real metal isn't.", "Some of these results are doubtful; see the notes after them."], "note": "Its flat form's atoms differ in height by 1.2 Å, so that form isn't a level layer.", "energies_eV": {"heaped less flat, for the whole cluster (positive if flat is lower)": {"r²SCAN+rVV10": -0.85, "PBEsol": -0.84, "rev-vdW-DF2": -0.84}, "binding per atom, against lone adatoms": {"r²SCAN+rVV10": 0.92, "PBEsol": 0.74, "rev-vdW-DF2": 0.84}, "binding of the last atom, against a lone adatom": {"r²SCAN+rVV10": 1.35, "PBEsol": 1.33, "rev-vdW-DF2": 1.33}, "energy per atom over the bulk metal": {"r²SCAN+rVV10": 1.64, "PBEsol": 1.63, "rev-vdW-DF2": 1.51}, "binding per atom, against free atoms": {"r²SCAN+rVV10": 2.8, "PBEsol": 2.81, "rev-vdW-DF2": 2.51}, "binding against two clusters, of 3 and 2 atoms": {"r²SCAN+rVV10": 2.51, "PBEsol": 2.27, "rev-vdW-DF2": 2.21}}, "agreement_on_the_sign": {"heaped less flat, for the whole cluster (positive if flat is lower)": "all 3 methods agree", "binding per atom, against lone adatoms": "all 3 methods agree"}, "structures_in_r²SCAN+rVV10": {"surface_cell_ang": [[11.56, 0.0], [-1.57, 11.45]], "flat": {"shape": "three-dimensional", "raised_atoms": 0, "distances_between_neighbours_ang": [2.52, 2.52, 2.54, 2.55, 2.55, 2.65, 2.75], "each_atom's_nearest_in_the_slab_ang": ["N 2.22, N 2.36, H 2.52", "H 3.07, H 3.14", "N 2.18, N 2.22", "H 2.52, H 2.71", "N 2.30, H 2.42, H 2.48, H 2.51"], "heights_over_the_clean_slab's_highest_atom_but_H_ang": [0.54, 1.54, 0.48, 0.98, 0.36], "largest_move_of_a_slab_atom_but_H_ang": 0.47, "bader_charge_e": -0.34, "atoms'_Hirshfeld_moments_muB": [0.3, 0.6, 0.3, 0.4, 0.2], "moment_of_the_cell_muB": 2.0, "highest_filled_and_lowest_empty_level_on_the_mesh_from_the_vacuum_eV": [-3.69, -2.98], "binding_within_the_cluster_lifted_off_and_frozen_eV": 8.92, "binding_of_that_frozen_cluster_to_the_slab_eV": 4.21, "distance_to_its_periodic_image_ang": 7.2, "atoms_from_its_middle_ang": ["Pd -1.17 -2.18 -0.24", "Pd -0.79 0.11 0.76", "Pd 1.55 1.10 -0.30", "Pd 1.20 -1.37 0.20", "Pd -0.79 2.34 -0.42"], "nearest_slab_atoms_ang": ["N 1.94 3.20 -0.71", "N 3.71 0.97 -0.77", "N -3.27 -2.68 -0.77", "N -0.69 4.61 -0.83", "N -1.05 -4.47 -0.77", "H 1.23 3.66 -0.16", "H -1.67 4.66 -0.55", "H -1.80 0.75 -2.08", "H 0.13 -0.97 -2.04", "H -0.15 -4.60 -0.34", "H 4.03 0.06 -0.48", "H -3.48 -3.59 -0.37", "H 1.98 -2.56 -2.11", "H 4.20 1.64 -0.19", "H 2.87 3.48 -0.41", "H -3.97 -2.03 -0.43", "H -1.76 -4.95 -0.23", "H -0.18 5.17 -0.15", "Si 1.76 3.13 -2.47", "N -1.65 -2.99 -3.06", "Si -3.24 -2.61 -2.53", "N 0.72 1.96 -3.21", "N -2.00 1.05 -3.04", "Si -0.95 2.24 -3.65", "Si 3.92 1.18 -2.51", "Si -1.05 -4.51 -2.53", "N -1.52 3.84 -3.25", "N 0.19 -0.86 -3.06"]}, "heaped": {"shape": "three-dimensional", "raised_atoms": 1, "distances_between_neighbours_ang": [2.5, 2.57, 2.58, 2.6, 2.6, 2.61, 2.64, 2.66, 2.76], "each_atom's_nearest_in_the_slab_ang": ["N 2.12", "H 3.99", "H 2.32", "N 2.13", "N 2.21, H 2.38, H 2.38"], "heights_over_the_clean_slab's_highest_atom_but_H_ang": [1.1, 2.43, 0.96, 0.98, -0.08], "largest_move_of_a_slab_atom_but_H_ang": 0.41, "bader_charge_e": -0.23, "atoms'_Hirshfeld_moments_muB": [0.4, 0.5, 0.4, 0.3, 0.4], "moment_of_the_cell_muB": 2.0, "highest_filled_and_lowest_empty_level_on_the_mesh_from_the_vacuum_eV": [-3.82, -3.37], "binding_within_the_cluster_lifted_off_and_frozen_eV": 10.1, "binding_of_that_frozen_cluster_to_the_slab_eV": 3.88, "distance_to_its_periodic_image_ang": 9.0, "atoms_from_its_middle_ang": ["Pd -1.37 -1.63 0.02", "Pd 0.38 -0.29 1.36", "Pd -1.17 1.00 -0.12", "Pd 1.42 1.60 -0.10", "Pd 0.74 -0.69 -1.16"], "nearest_slab_atoms_ang": ["N -2.56 -3.02 -1.04", "N 2.70 3.02 -1.04", "N 1.15 -1.11 -3.29", "H -0.90 0.53 -2.38", "H 1.86 -1.79 -2.94", "H 0.14 3.69 -0.70", "H -2.22 -3.94 -0.75", "H 3.63 2.80 -0.69", "H -3.53 -2.87 -0.76", "H 2.43 3.94 -0.71", "H 3.70 0.48 -0.73", "H -3.81 -0.76 -0.53", "H -0.06 -3.94 -0.56", "Si -2.38 -2.81 -2.77", "N -1.08 0.82 -3.35", "Si 2.12 0.17 -3.96", "H -3.01 2.35 -2.44", "Si 2.65 2.94 -2.81", "N 1.58 1.75 -3.48"]}}, "lone_adatom": {"binding_against_the_free_atom_eV": {"r²SCAN+rVV10": 1.88, "PBEsol": 2.08, "rev-vdW-DF2": 1.67}, "in_r²SCAN+rVV10": {"each_atom's_nearest_in_the_slab_ang": ["H 2.08, N 2.22, N 2.25"], "heights_over_the_clean_slab's_highest_atom_but_H_ang": [-0.49], "largest_move_of_a_slab_atom_but_H_ang": 0.54, "bader_charge_e": -0.09, "atoms'_Hirshfeld_moments_muB": [0.0], "moment_of_the_cell_muB": 0.0, "highest_filled_and_lowest_empty_level_on_the_mesh_from_the_vacuum_eV": [-3.41, -1.18]}}, "free_atom's_unpaired_electrons": {"r²SCAN+rVV10": 0.0, "PBEsol": 0.0, "rev-vdW-DF2": 0.0, "HSE06+D3(BJ)": 0.0}, "bulk_metal_cohesive_energy_eV": {"r²SCAN+rVV10": 4.44, "PBEsol": 4.44, "rev-vdW-DF2": 4.02}, "clean_slab_in_r²SCAN+rVV10": {"band_edges_from_the_vacuum_on_a_2x2_mesh_through_Gamma_eV": [-4.8, -0.71]}, "other_runs": "Those of the lone adatom, the clean slab and the other references are in this pair's record of two atoms, and each smaller cluster's in its own.", "notes_on_the_results": {"doubts": ["Under the lone adatom, a slab atom over 4.5 Å away moved by 1.4 Å, so its energy may include a change of the surface itself."]}, "run_times": ["relaxations with a learned potential, and not DFT, 5 runs (125 atoms): 2 to 36 s each on one shared H100.", "search for a cluster's structures on the learned potential PET-MAD-S v1.6.0 (125 atoms): 1,136 s on 8 vCPUs (AMD EPYC).", "search for a cluster's structures on the learned potential PET-OMat-S v1.0.0 (125 atoms): 822 s on 8 vCPUs (Intel Xeon).", "r²SCAN+rVV10 points of a first look at a cluster, in the DFT code, 14 runs (125 atoms): 11 to 19 s each on one H100.", "r²SCAN+rVV10 points of a first look at a cluster (first steps chosen on PET-OMat-S v1.0.0, corrected to them), in the DFT code, 13 runs (125 atoms): 18 to 31 s each on one H100.", "r²SCAN+rVV10 points of a first look at a cluster (first steps chosen on PET-MAD-S v1.6.0, corrected to them), in the DFT code, 13 runs (125 atoms): 21 to 34 s each on one H100.", "r²SCAN+rVV10 points that relax a cluster (first steps chosen on PET-OMat-S v1.0.0, corrected to them), in the DFT code, 2 runs (125 atoms): 20 to 36 s each on one H100.", "r²SCAN+rVV10 points that relax a cluster (first steps chosen on PET-MAD-S v1.6.0, corrected to them), in the DFT code, 2 runs (125 atoms): 17 to 27 s each on one H100.", "r²SCAN+rVV10 points that relax a cluster, in the DFT code, 3 runs (125 atoms): 12 to 18 s each on one H100.", "r²SCAN+rVV10 points that relax a cluster, with the search for lower states (first steps chosen on PET-MAD-S v1.6.0, corrected to them), in the DFT code (125 atoms): 46 s on one H100.", "r²SCAN+rVV10 points that relax a cluster, with the search for lower states, in the DFT code, 2 runs (125 atoms): 36 s each on one H100.", "search for a cluster's structures at the lone adatom's depth, on the learned potential PET-MAD-S v1.6.0, 3 runs (125 atoms): 334 to 536 s each on 16 vCPUs (AMD EPYC).", "search for a cluster's structures at the lone adatom's depth, on the learned potential PET-OMat-S v1.0.0, 3 runs (125 atoms): 316 to 453 s each on 16 vCPUs (AMD EPYC).", "PBEsol points that relax a cluster, with the search for lower states (first steps chosen on PET-MAD-S v1.6.0, corrected to them), in the DFT code (125 atoms): 46 s on one H100.", "rev-vdW-DF2 points that relax a cluster, with the search for lower states (first steps chosen on PET-MAD-S v1.6.0, corrected to them), in the DFT code (125 atoms): 34 s on one H100.", "r²SCAN+rVV10 single points of a cluster lifted off its slab, with the search for lower states, in the DFT code, 2 runs (5 atoms): 12 to 15 s each on one H100.", "PBEsol points that relax a cluster, with the search for lower states, in the DFT code (125 atoms): 36 s on one H100.", "rev-vdW-DF2 points that relax a cluster, with the search for lower states, in the DFT code (125 atoms): 56 s on one H100."]}